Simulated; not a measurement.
{"series": "The slip by 1/3[1 -1 0 0] on (0 0 0 1), in the glide set in wurtzite AlN, by biaxial strain", "what_changes": "the biaxial strain", "about": "These values are gathered from the members' own records, and the series may have further members that aren't given here. A pair of members is compared in the methods that have both. The methods disagree on it if two put it in opposite orders, each by more than any stated margin, and it's otherwise too close to tell if one is within that margin. Signs are counted likewise. A percentage is null where the mean size is within the margin. Agreement between methods doesn't show that they're right.", "quantities": [{"quantity": "the highest energy on the straight path, in mJ/m²", "methods_and_checks": [{"for": ["−2% of biaxial strain", "+2% of biaxial strain"], "about": "r²SCAN relaxed a member in the DFT code, with plane waves and PAW, and any other functional is a single point on that structure, scaled to its own volume but for HSE06 and TASK. The strain lies in the fault's plane, and the crystal is free along the normal. The energy of slip hasn't been checked against measurements. The effect of strain or of carriers hasn't been checked against measurements."}, {"for": ["none"], "about": "r²SCAN relaxed a member in the DFT code, with plane waves and PAW, and any other functional is a single point on that structure, scaled to its own volume but for HSE06 and TASK. The energy of slip hasn't been checked against measurements."}], "members": [{"member": "−2% of biaxial strain", "r2SCAN": 2719.0, "HSE06": 2730.0, "PBEsol": 2563.0, "LDA": 2698.0}, {"member": "none", "r2SCAN": 2485.0, "HSE06": 2501.0, "PBEsol": 2358.0, "LDA": 2485.0}, {"member": "+2% of biaxial strain", "r2SCAN": 2259.0, "HSE06": 2282.0, "PBEsol": 2160.0, "LDA": 2280.0}], "agreement": {"margin": 5.0, "all methods": {"on_each_member's_sign": {"agree": 3, "disagree": 0}, "on_each_pair's_order": {"agree": 3, "disagree": 0}}, "HSE06 against r2SCAN": {"on_each_member's_sign": {"agree": 3, "disagree": 0}, "on_each_pair's_order": {"agree": 3, "disagree": 0}, "mean_difference": 16.7, "mean_absolute_difference_as_percent_of_the_mean_size": 0.7, "mean_absolute_difference_in_changes_between_members_as_percent_of_their_mean_size": 2.6}, "PBEsol against r2SCAN": {"on_each_member's_sign": {"agree": 3, "disagree": 0}, "on_each_pair's_order": {"agree": 3, "disagree": 0}, "mean_difference": -127.0, "mean_absolute_difference_as_percent_of_the_mean_size": 5.1, "mean_absolute_difference_in_changes_between_members_as_percent_of_their_mean_size": 12.4}, "LDA against r2SCAN": {"on_each_member's_sign": {"agree": 3, "disagree": 0}, "on_each_pair's_order": {"agree": 3, "disagree": 0}, "mean_difference": 0.0, "mean_absolute_difference_as_percent_of_the_mean_size": 0.6, "mean_absolute_difference_in_changes_between_members_as_percent_of_their_mean_size": 9.1}}}]}